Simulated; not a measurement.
{"material": "P-31m Ta₂N(11-2-1) on I-42d CdSnAs₂(110)", "family": "metals on semiconductors and insulators", "design": {"substrate": "CdSnAs2", "film": "Ta2N", "fit": 1}, "method": "One abrupt interface between two stoichiometric slabs in vacuum, at 0 K, with the film strained to the substrate. Indices are on the axes of each space group's standard setting. Each crystal was relaxed beforehand in r²SCAN+rVV10 in VASP. The learned potential PET-MAD ranked its faces and endings, and with D3 chose the arrangement, and but for magnetic metals and some other magnets set the film's thinning and inner displacements and each slab's far face, which DFT holds as they are. r²SCAN+rVV10 in our DFT code (PAW, 480 eV, dipole correction) relaxed up to 6 Å on each side of the interface, and the same atoms of each slab alone, for up to three pairs of endings. The values are those of the pair with the highest work of separation less the cost of its two cuts, which is the potential's less what the bare slabs gain in DFT. Band edges are those of the unstrained bulk crystals in HSE06, plus any spin–orbit shift, lined up by the atoms' potentials in each slab's middle, and followed to the interface along any field there. The spin–orbit shifts of CdSnAs₂ are HSE06's own, on that build. They're how far the whole zone's edges move, against the mean potential, when the coupling is turned on.", "check_against_measurements": {"summary": "The barriers were compared with published measurements on 249 pairs, whatever face was measured and with a pair's two barriers related by its measured gap, and were 0.45 eV off for electrons and 0.53 for holes (root mean square), with the largest misses on wide gaps. Their differences between two substrates under one metal beat predicting none, though for electrons only narrowly without the gaps of over 5 eV, but those between two metals on one substrate didn't: they were 0.44 eV off against 0.38, though 70% of those measured at 0.2 eV or more had the right sign. The works were compared with those of 62 pairs, mostly from liquid drops on ceramics or glass and then raised by 28% (the median by which the solid metals' calculated surface energies exceed their liquids' measured surface tensions), and were 0.76 J/m² too high on average, most of all on nitrides, SiC and diamond, and their differences were worse than predicting none (1.04 against 0.54 J/m²). The dipole is unchecked. Where two metals' barriers were calculated to differ by 0.65 eV or more, the measured difference was typically a third of that, so a ranking of metals is the calculation's, and may not hold in real contacts. The 25 electron barriers that were calculated at 0.6 eV or less, with 1.5 eV or more for holes, were 0.5 eV too low on average. About a fifth of the library was added after this comparison: most of its magnets, ordered alloys and semimetals, every crystal of over 24 atoms, and those with Pr, Nd or a noble gas. Eleven electron barriers with those metals, seven of them Cr's, were then 0.77 eV off, or 0.43 without Cr on BN, which was 2.2 eV too low. Three more were stopped unfinished.", "properties": {"electron barrier": {"bar": "missed, with an error in a change of substrate of 0.63 eV, against a bar of 0.40 and 1.31 for predicting no change", "least_change_taken_as_resolved": "0.65 eV"}, "hole barrier": {"bar": "missed, with an error in a change of substrate of 0.80 eV, against a bar of 0.40 and 1.71 for predicting no change", "least_change_taken_as_resolved": "0.8 eV"}}, "failed": {"a barrier's change between two metals on one substrate": "an error of 0.44 eV, against a bar of 0.40 and 0.38 for predicting no change", "work of separation": "an error in a change of 1.04 J/m², against a bar of 0.45 and 0.54 for predicting no change"}}, "known_limit": "Against measurements of liquid metals on crystals with a gap, this method's works of separation did worse than predicting no change. They are those of ideal, clean faces, and can be many times the measured ones, above all on diamond, SiC and nitrides. Our DFT code often warns that a k-mesh, which is shifted off Γ, lacks the crystal's symmetry. For 107 bulk crystals with that warning, the HSE06 gaps were within 0.1 eV of VASP's. Its effect on the slabs is untested.", "warnings": ["Nothing tests how far the two crystals would react in time, or whether this interface could be grown. Other faces, endings or oxygen contents can give very different values."], "caution": "Some of these results are doubtful; see the notes after them.", "substrate": {"formula": "CdSnAs2", "space_group": "I-42d", "lattice_lengths_A": [6.121, 6.121, 11.989], "face": "(110)", "cells_in_the_ending": 1, "outer_planes_before_relaxing": "CdSnAs₂, CdSnAs₂ at 2.2 Å", "on_the_relaxed_bare_face": "each element's outermost atom lies at a depth of 0.0 Å for As, 0.9 Å for Cd and 0.9 Å for Sn", "hse06_gap_eV": 0.18, "r2scan_rvv10_gap_without_spin_orbit_coupling_eV": 0.05, "spin_orbit_coupling_included": true, "bare_ionisation_energy_eV": 5.08, "bare_electron_affinity_eV": 4.91}, "film": {"formula": "Ta2N", "space_group": "P-31m", "lattice_lengths_A": [5.279, 5.279, 4.923], "face": "(11-2-1)", "cells_in_the_ending": 1, "outer_planes_before_relaxing": "Ta₃N₂, Ta₃ at 0.4 Å, N at 1.3 Å, Ta₃N₂ at 2.4 Å", "on_the_relaxed_bare_face": "each element's outermost atom lies at a depth of 0.0 Å for N and 0.2 Å for Ta", "note": "The lattice lengths are the unstrained crystal's, and the bare levels the strained film's.", "bare_work_function_eV": 4.35}, "fit": "2 cells of Ta₂N(11-2-1) on 2 of CdSnAs₂(110), with [2-1-13] along [1-11], in 103.8 Å² and 178 atoms; the film is strained by +2.5% and −0.9% in the plane and −0.4% along its normal", "values": {"electron_barrier_eV": -0.41, "hole_barrier_eV": 0.59, "work_of_separation_J_per_m2": 2.39, "shortest_distance_across_A": 2.54, "interface_dipole_eV": -0.14}, "standard_errors": {"electron_barrier_eV": 0.41, "hole_barrier_eV": 0.41, "interface_dipole_eV": 0.41}, "definitions": {"electron_barrier_eV": "The substrate's conduction edge less the Fermi level.", "hole_barrier_eV": "The Fermi level less the substrate's valence edge.", "work_of_separation_J_per_m2": "The energy to part the interface into two relaxed slabs, with the film still strained.", "shortest_distance_across_A": "The shortest distance between an atom of the substrate and one of the film.", "interface_dipole_eV": "How far joining raises the film's levels against the substrate's, from where a common vacuum level puts them.", "standard_errors": "Rough allowances for tied endings, a field in a slab, charge in r²SCAN's bands or a semimetal's gap on the k-mesh. They aren't statistical, and leave out the method's own error."}, "search": ["the learned potential PET-MAD, with D3's dispersion, relaxed 32 placings of 2 pairs of endings, and has a work of separation of 2.65 J/m² for this one", "CdSnAs₂ ends, before relaxing and in one cell of its face, in CdSnAs₂, CdSnAs₂ at 2.2 Å", "Ta₂N ends, before relaxing and in one cell of its face, in Ta₃N₂, Ta₃ at 0.4 Å, N at 1.3 Å, Ta₃N₂ at 2.4 Å"], "other_endings": ["in the same DFT with Ta₂N ending in N, Ta₃N₂ at 1.1 Å, Ta₃ at 1.3 Å, N at 2.3 Å, which ranks 0.84 J/m² behind: electron barrier −0.36 eV, hole barrier 0.54 eV, dipole −0.31 eV and work of separation 1.57 J/m², with a bare work function of 4.23 eV for Ta₂N and N–Cd nearest across (its joined cell's furthest atom, of As, moved 1.23 Å; less sure, for charge in r²SCAN's own bands, a negative barrier and a rearranged joined cell)"], "bonding": "shortest distance across 2.54 Å (Ta–As, the film's atom first); contacts within 1.17 times their covalent radii and 0.7 Å of both atoms' shortest: Ta–As 12.5 per nm² at 2.54–2.94 Å, Ta–Sn 6.7 per nm² at 2.85–2.93 Å, Ta–Cd 5.8 per nm² at 2.92–3.11 Å", "structure": {"cell_A": [[7.394, 0.0, 0.0], [2.741, 14.036, 0.0], [0.0, 0.0, 48.0]], "symbols": "As Cd Sn As As Cd Sn As As Cd Sn As As Cd Sn As As Cd Sn As As Cd Sn As As Cd Sn As As Cd Sn As As Cd Sn As As Cd Sn As As Cd Sn As As Cd Sn As As Cd Sn As As Cd Sn As As Cd Sn As As Cd Sn As As Cd Sn As As Cd Sn As As Cd Sn As As Cd Sn As As Cd Sn As As Cd Sn As N Ta Ta Ta N N Ta Ta Ta N Ta Ta Ta N N Ta Ta Ta N Ta Ta Ta N N Ta Ta Ta N Ta Ta Ta N N Ta Ta Ta N Ta Ta Ta N N Ta Ta Ta N Ta Ta Ta N N Ta Ta Ta N Ta Ta Ta N N Ta Ta Ta N Ta Ta Ta N N Ta Ta Ta N Ta Ta Ta N N Ta Ta Ta N Ta Ta Ta N N Ta Ta Ta", "substrate_atoms": 88, "positions_from_the_learned_potential_A": [[2.46, 6.3, 6.78], [2.22, 3.85, 7.63], [4.64, 7.2, 7.64], [7.24, 2.71, 7.05], [6.32, 6.18, 9.33], [1.46, 6.98, 9.16], [6.2, 3.55, 9.29], [3.75, 2.62, 9.37], [7.42, 2.66, 11.46], [5.05, 7.03, 11.51], [2.51, 3.5, 11.49], [2.56, 6.13, 11.47], [3.74, 2.62, 13.62], [6.23, 3.51, 13.64], [1.37, 7.02, 13.64], [6.29, 6.16, 13.66], [2.6, 6.16, 15.79], [2.53, 3.51, 15.81], [5.07, 7.02, 15.81], [7.43, 2.62, 15.83], [6.27, 6.13, 17.95], [1.37, 7.02, 17.97], [6.23, 3.51, 17.97], [3.76, 2.65, 17.99], [7.46, 2.65, 20.12], [5.07, 7.02, 20.14], [2.53, 3.51, 20.14], [2.57, 6.13, 20.16], [3.74, 2.62, 22.28], [6.23, 3.51, 22.3], [1.37, 7.02, 22.3], [6.29, 6.16, 22.32], [2.6, 6.19, 24.51], [2.57, 3.57, 24.43], [5.07, 7.08, 24.45], [7.53, 2.59, 24.43], [6.26, 6.12, 26.6], [8.74, 7.19, 26.61], [6.21, 3.48, 26.46], [3.78, 2.55, 26.58], [6.88, 3.26, 29.02], [1.12, 0.81, 28.7], [3.51, 2.83, 29.14], [2.52, 7.48, 29.1], [7.53, 13.32, 6.78], [7.29, 10.86, 7.63], [6.97, 0.18, 7.64], [4.92, 9.73, 7.05], [4.0, 13.2, 9.33], [6.53, 14.0, 9.16], [3.87, 10.57, 9.29], [8.81, 9.63, 9.37], [5.09, 9.68, 11.46], [7.38, 0.01, 11.51], [7.58, 10.52, 11.49], [7.63, 13.15, 11.47], [8.8, 9.63, 13.62], [3.9, 10.53, 13.64], [6.44, 14.04, 13.64], [3.97, 13.18, 13.66], [7.66, 13.18, 15.79], [7.6, 10.53, 15.81], [2.74, 14.04, 15.81], [5.11, 9.63, 15.83], [3.94, 13.14, 17.95], [6.44, 14.04, 17.97], [3.9, 10.53, 17.97], [8.83, 9.67, 17.99], [5.13, 9.67, 20.12], [2.74, 14.04, 20.14], [7.6, 10.53, 20.14], [7.64, 13.14, 20.16], [8.8, 9.63, 22.28], [3.9, 10.53, 22.3], [6.44, 14.04, 22.3], [3.97, 13.18, 22.32], [7.65, 13.15, 24.42], [7.47, 10.54, 24.32], [10.11, 14.02, 24.44], [5.03, 9.7, 24.57], [3.77, 13.19, 26.66], [6.32, 13.94, 26.5], [3.99, 10.5, 26.91], [8.87, 9.82, 26.43], [4.88, 9.77, 29.48], [4.64, 5.73, 28.6], [7.93, 10.35, 28.73], [6.33, 12.69, 28.99], [7.06, 11.47, 41.22], [4.25, 3.31, 40.42], [3.63, 12.58, 40.31], [6.16, 0.98, 40.27], [2.05, 3.5, 40.46], [4.03, 1.18, 40.43], [1.89, 1.42, 40.0], [6.56, 13.09, 40.14], [7.23, 3.73, 40.16], [0.35, 0.18, 39.12], [8.92, 12.99, 38.22], [4.14, 1.28, 38.14], [2.15, 3.6, 38.15], [6.73, 13.2, 38.0], [7.35, 3.85, 38.0], [6.53, 11.07, 37.8], [7.21, 1.75, 37.8], [4.56, 13.44, 37.79], [3.68, 2.88, 36.81], [2.19, 1.68, 35.85], [7.57, 4.02, 35.84], [6.94, 13.39, 35.84], [7.4, 1.91, 35.65], [4.75, 13.59, 35.65], [9.97, 13.82, 35.47], [4.56, 11.48, 35.46], [5.2, 2.12, 35.47], [8.47, 12.62, 34.53], [6.97, 11.45, 33.5], [4.98, 13.77, 33.52], [7.61, 2.09, 33.51], [4.8, 11.65, 33.31], [5.42, 2.31, 33.31], [3.24, 2.51, 33.1], [5.26, 0.18, 33.21], [2.6, 11.86, 33.2], [1.74, 1.29, 32.16], [0.18, 0.05, 31.4], [5.57, 2.37, 31.16], [4.9, 11.78, 31.16], [5.48, 0.29, 31.01], [2.78, 12.01, 30.96], [8.07, 12.24, 30.94], [1.23, 2.89, 30.85], [3.33, 0.49, 30.87], [5.69, 4.45, 41.22], [5.62, 10.33, 40.42], [2.25, 5.56, 40.31], [7.53, 8.0, 40.27], [3.42, 10.52, 40.46], [5.4, 8.2, 40.43], [3.26, 8.44, 40.0], [5.19, 6.08, 40.14], [8.6, 10.75, 40.16], [1.72, 7.19, 39.12], [7.55, 5.97, 38.22], [5.51, 8.3, 38.14], [3.52, 10.62, 38.15], [5.36, 6.18, 38.0], [8.72, 10.87, 38.0], [5.16, 4.05, 37.8], [8.58, 8.76, 37.8], [3.19, 6.42, 37.79], [5.05, 9.9, 36.81], [3.56, 8.7, 35.85], [8.94, 11.04, 35.84], [5.57, 6.37, 35.84], [8.76, 8.93, 35.65], [3.38, 6.58, 35.65], [8.58, 6.81, 35.47], [3.19, 4.46, 35.46], [6.57, 9.14, 35.47], [7.08, 5.61, 34.53], [5.59, 4.43, 33.48], [3.56, 6.76, 33.52], [8.95, 9.12, 33.51], [3.4, 4.63, 33.31], [6.75, 9.33, 33.33], [4.57, 9.52, 33.12], [6.56, 7.2, 33.21], [1.19, 4.84, 33.22], [3.04, 8.31, 32.16], [1.45, 7.09, 31.34], [6.88, 9.37, 31.21], [3.46, 4.84, 31.19], [6.73, 7.27, 30.96], [1.31, 4.98, 31.05], [6.61, 5.19, 30.91], [2.6, 9.9, 30.81], [4.61, 7.53, 30.89]], "relaxed_positions_A": [[2.46, 6.3, 6.78], [2.22, 3.85, 7.63], [4.64, 7.2, 7.64], [7.24, 2.71, 7.05], [6.32, 6.18, 9.33], [1.46, 6.98, 9.16], [6.2, 3.55, 9.29], [3.75, 2.62, 9.37], [7.42, 2.66, 11.46], [5.05, 7.03, 11.51], [2.51, 3.5, 11.49], [2.56, 6.13, 11.47], [3.74, 2.62, 13.62], [6.23, 3.51, 13.64], [1.37, 7.02, 13.64], [6.29, 6.16, 13.66], [2.6, 6.16, 15.79], [2.53, 3.51, 15.81], [5.07, 7.02, 15.81], [7.43, 2.62, 15.83], [6.27, 6.13, 17.95], [1.37, 7.02, 17.97], [6.23, 3.51, 17.97], [3.76, 2.65, 17.99], [7.46, 2.65, 20.12], [5.07, 7.02, 20.14], [2.53, 3.51, 20.14], [2.57, 6.13, 20.16], [3.74, 2.62, 22.28], [6.23, 3.51, 22.3], [1.37, 7.02, 22.3], [6.29, 6.16, 22.32], [2.58, 6.19, 24.5], [2.58, 3.56, 24.47], [5.06, 7.08, 24.43], [7.53, 2.59, 24.41], [6.23, 6.11, 26.56], [8.71, 7.21, 26.62], [6.2, 3.47, 26.44], [3.79, 2.55, 26.6], [6.88, 3.36, 29.04], [1.06, 0.74, 28.76], [3.53, 2.85, 29.19], [2.53, 7.53, 29.11], [7.53, 13.32, 6.78], [7.29, 10.86, 7.63], [6.97, 0.18, 7.64], [4.92, 9.73, 7.05], [4.0, 13.2, 9.33], [6.53, 14.0, 9.16], [3.87, 10.57, 9.29], [8.81, 9.63, 9.37], [5.09, 9.68, 11.46], [7.38, 0.01, 11.51], [7.58, 10.52, 11.49], [7.63, 13.15, 11.47], [8.8, 9.63, 13.62], [3.9, 10.53, 13.64], [6.44, 14.04, 13.64], [3.97, 13.18, 13.66], [7.66, 13.18, 15.79], [7.6, 10.53, 15.81], [2.74, 14.04, 15.81], [5.11, 9.63, 15.83], [3.94, 13.14, 17.95], [6.44, 14.04, 17.97], [3.9, 10.53, 17.97], [8.83, 9.67, 17.99], [5.13, 9.67, 20.12], [2.74, 14.04, 20.14], [7.6, 10.53, 20.14], [7.64, 13.14, 20.16], [8.8, 9.63, 22.28], [3.9, 10.53, 22.3], [6.44, 14.04, 22.3], [3.97, 13.18, 22.32], [7.68, 13.15, 24.4], [7.47, 10.54, 24.32], [10.14, 14.02, 24.46], [5.04, 9.67, 24.5], [3.79, 13.17, 26.68], [6.32, 13.95, 26.48], [4.04, 10.45, 26.86], [8.87, 9.83, 26.43], [4.88, 9.76, 29.54], [4.65, 5.74, 28.61], [8.02, 10.31, 28.79], [6.33, 12.66, 29.05], [7.04, 11.49, 41.26], [4.23, 3.33, 40.46], [3.61, 12.59, 40.34], [6.15, 1.0, 40.3], [2.04, 3.51, 40.5], [4.01, 1.2, 40.46], [1.87, 1.44, 40.03], [6.55, 13.11, 40.17], [7.22, 3.75, 40.2], [0.34, 0.19, 39.16], [8.9, 13.0, 38.25], [4.12, 1.3, 38.18], [2.13, 3.62, 38.18], [6.71, 13.22, 38.03], [7.34, 3.87, 38.03], [6.52, 11.09, 37.84], [7.19, 1.76, 37.84], [4.54, 13.46, 37.83], [3.66, 2.9, 36.84], [2.17, 1.7, 35.88], [7.55, 4.04, 35.88], [6.92, 13.4, 35.88], [7.38, 1.92, 35.67], [4.75, 13.61, 35.66], [9.96, 13.83, 35.51], [4.56, 11.49, 35.51], [5.2, 2.13, 35.51], [8.45, 12.63, 34.56], [6.94, 11.44, 33.58], [4.99, 13.78, 33.54], [7.6, 2.1, 33.54], [4.79, 11.64, 33.35], [5.4, 2.31, 33.34], [3.22, 2.5, 33.16], [5.24, 0.17, 33.24], [2.59, 11.85, 33.25], [1.73, 1.29, 32.16], [0.17, 0.04, 31.46], [5.6, 2.38, 31.21], [4.91, 11.78, 31.21], [5.48, 0.28, 31.06], [2.78, 12.0, 31.06], [8.08, 12.21, 31.01], [1.22, 2.88, 30.88], [3.32, 0.51, 30.88], [5.67, 4.47, 41.26], [5.6, 10.35, 40.46], [2.24, 5.57, 40.34], [7.52, 8.01, 40.3], [3.41, 10.53, 40.5], [5.38, 8.22, 40.46], [3.24, 8.46, 40.03], [5.18, 6.09, 40.17], [8.59, 10.77, 40.2], [1.71, 7.21, 39.16], [7.53, 5.99, 38.25], [5.49, 8.32, 38.18], [3.5, 10.63, 38.18], [5.34, 6.2, 38.03], [8.71, 10.89, 38.03], [5.15, 4.07, 37.84], [8.56, 8.78, 37.84], [3.17, 6.44, 37.83], [5.03, 9.92, 36.84], [3.54, 8.72, 35.88], [8.92, 11.06, 35.88], [5.55, 6.39, 35.88], [8.74, 8.94, 35.67], [3.36, 6.59, 35.67], [8.57, 6.81, 35.52], [3.19, 4.47, 35.5], [6.56, 9.14, 35.52], [7.06, 5.61, 34.55], [5.57, 4.41, 33.56], [3.57, 6.76, 33.56], [8.93, 9.14, 33.54], [3.4, 4.63, 33.34], [6.74, 9.33, 33.37], [4.56, 9.52, 33.18], [6.56, 7.19, 33.23], [1.19, 4.85, 33.23], [3.02, 8.31, 32.19], [1.45, 7.09, 31.37], [6.87, 9.39, 31.25], [3.47, 4.84, 31.24], [6.73, 7.27, 31.01], [1.33, 4.98, 31.09], [6.61, 5.19, 30.97], [2.63, 9.91, 30.84], [4.59, 7.53, 30.92]], "largest_force_eV_per_A": 0.061}, "notes_on_the_results": {"warnings": ["The Fermi level has reached r²SCAN's own conduction band, whose carriers hold it back, so the barriers are less sure. The edges are read just behind the relaxed atoms.", "A negative barrier's size isn't reliable, since the edges were corrected after the charge had settled, and the k-mesh misses the band's extremum. It means that there is little or no barrier, and that the other is about the gap.", "The joined cell has rearranged, moving an atom of As in CdSnAs₂ by 1.4 Å, and another search could end elsewhere.", "The comparison with measurements had no search of the whole zone, and took every spin–orbit shift from r²SCAN, so it doesn't test how the edges of CdSnAs₂ are found here."]}, "run_times": ["structure search with the learned potential PET-MAD and D3 (178 atoms): 769 s on 16 vCPUs (AMD EPYC).", "r²SCAN+rVV10 potentials and edges of a bulk crystal in our DFT code (8 atoms): 7 s on 16 vCPUs (AMD EPYC).", "HSE06 band edges of a bulk crystal in our DFT code (8 atoms): 13 s on 16 vCPUs (AMD EPYC).", "r²SCAN+rVV10 relaxation of a slab in our DFT code, 5 runs (88 to 178 atoms): 105 to 1,301 s each on 16 vCPUs (AMD EPYC, Intel Xeon).", "r²SCAN+rVV10 single point of a slab in our DFT code, 2 runs (178 atoms): 242 to 263 s each on 60 vCPUs (AMD EPYC).", "r²SCAN+rVV10 single point of a slab in our DFT code, 3 runs (88 to 90 atoms): 70 to 193 s each on 16 vCPUs (AMD EPYC, Intel Xeon).", "HSE06 band edges of CdSnAs₂, at listed points and over the zone, in our DFT code (8 atoms): 20 s on 16 vCPUs (Intel Xeon).", "HSE06 band edges of CdSnAs₂ over the zone, without and with spin–orbit coupling, each started from r²SCAN, in our DFT code (8 atoms): 168 s on 16 vCPUs (Intel Xeon)."]}